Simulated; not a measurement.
{"formula": "La7Ni2Te2", "space_group": "Imm2", "property": "orbital make-up of the electronic states", "method": {"name": "r²SCAN, with Löwdin's projections of the states", "program": "our DFT code", "known_error": "In our tests on 61 crystals, our DFT code and VASP agreed within 0.05 eV on a centre and 1 point on a share nine times in ten, but another choice of orbitals often changes a share by 10 to 60% of itself, and typically moves a centre by 0.1 eV, or by 0.3 for an early metal's d and 0.7 for a metal's p."}, "notes": ["Our DFT code projects the states on free atoms' orbitals, made orthogonal by Löwdin's method, and our own script averages over energy, so counts and shares are approximate.", "The values leave out spin–orbit coupling.", "The remaining notes are on the crystal's structure and ground state.", "r²SCAN can give a metal moments that are too large, or that the real one lacks, and can choose the wrong order."], "structure": {"cell": {"a": 4.052, "b": 16.582, "c": 10.178}, "sites": [["La", "2a", 0, 0, 0], ["La", "4d", 0, 0.131, 0.4156], ["La", "4d", 0, 0.3143, 0.607], ["La", "4d", 0, 0.3506, 0.2628], ["Ni", "4d", 0, 0.2399, 0.9283], ["Te", "2a", 0, 0, 0.6691], ["Te", "2b", 0, 0.5, 0.7588]], "relaxed_in": "r²SCAN", "starting_structure": "a guess, made by putting other elements into another crystal's structure, and relaxing or resizing it with learned potentials"}, "values": {"filled_shells": null, "shares_at_the_fermi_level_percent": null}, "ground_state": {"method": "r²SCAN", "program": "our DFT code", "energy_above_hull_meV_per_atom": 59, "magnetic_order": "ferrimagnetic", "kind_of_order_is_decided_in_this_method": false}, "notes_on_the_results": {"notes": ["A run for this analysis departs from the ground state's: a moment differs by 0.31 μB. So one of the two isn't converged, or they are in different states. For that reason its figures, which follow, don't count as the crystal's values. Filled states per atom, of the shells that this analysis covers, with their centre, and in brackets their mean energies around the 10% and the 90% mark: La 5d, 2.3 electrons at −1.54 eV (−4.16 to −0.24); La 4f, 0.1 electrons at −1.41 eV (−3.40 to −0.16); Ni 3d, 8.8 electrons at −1.94 eV (−2.25 to −1.53); Te 5s, 1.6 electrons at −11.87 eV (−12.11 to −11.34); Te 5p, 4.4 electrons at −3.67 eV (−4.43 to −2.18). Energies are from the Fermi level, and states are counted down to −12 eV, or −17 for La 5d, Te 5s and Te 5p. A shell may have gaps between its marks, and a little weight in a distant band can pull either one far out. The d shell of La is wide enough to take in part of its neighbours' states, so its count can be too high. The f shell of La is empty in the free atom, so what is counted in it is mixed in from other states, and depends much on the projection.", "A run for this analysis departs from the ground state's: a moment differs by 0.31 μB. So one of the two isn't converged, or they are in different states. For that reason its figures, which follow, don't count as the crystal's values. States at the Fermi level, per eV and per atom of each element: La 5d 0.932, La 4f 0.094, Ni 3d 0.265, Te 5s 0.021 and Te 5p 0.111. So the states there are 70% La 5d, 7% La 4f, 6% Ni 3d, 2% Te 5p and 14% in other orbitals. The d shell of La is wide enough to take in part of its neighbours' states, so its share can be too high. The f shell of La is empty in the free atom, so its share depends much on the projection. All the states, of both spins, per eV and atom: 0.842 at the Fermi level. Below it they average 0.780 over 0.3 eV and 0.783 over 1.5 eV, and above it 1.204 and 1.280. Within 1.5 eV of the Fermi level, and averaged over about 0.1 eV, that density is highest (2.15) at the upper end of that range. It is lowest (0.13) at the lower end of that range."]}, "run_times": {"this_property": ["Our DFT code, r²SCAN single point with density of states (11 atoms, 10×10×10 k-mesh, 18×18×18 k-mesh for the density of states, spin-polarised): 40 min on 32 vCPUs (Intel Xeon).", "Our DFT code, r²SCAN single point with density of states, 2 runs (11 atoms, 14×14×14 k-mesh, 18×18×18 k-mesh for the density of states, spin-polarised): 2.1 to 2.5 h each on 16 vCPUs (AMD EPYC).", "Our DFT code, r²SCAN single point with density of states, with its SCF unconverged (11 atoms, 14×14×14 k-mesh, 18×18×18 k-mesh for the density of states, spin-polarised): 2.3 h on 16 vCPUs (AMD EPYC).", "Our DFT code, r²SCAN single point with density of states, out of memory (11 atoms, 14×14×14 k-mesh, 18×18×18 k-mesh for the density of states, spin-polarised): 4 s on 32 vCPUs (AMD EPYC).", "Together these used 130 vCPU-hours."]}}